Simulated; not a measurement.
{"reaction": "MoOF4 + Si(O)(OSiH3)2 → MoO(OSiF(OSiH3)2)F3", "site": "Si(O)(OSiH3)2 stands for a silanone, which is an Si=O. The surface is silica.", "what": "Addition across Si=O. It breaks Mo–F, and makes Mo–O and Si–F.", "about": "In area-selective deposition, unwanted growth often starts at a few sites or flaws of the surface that should stay bare. This is one first reaction at such a site, of a precursor, a fragment of one, an inhibitor, a co-reactant or a by-product. The second reactant is a small molecule that stands for one site of a surface, and its other groups only cap the bonds that would go on into the solid. It's free in the gas, so it lacks the solid's stiffness, crowding and neighbouring sites, and a cap that bends round and binds can set a value or a trend. Each molecule is taken as a monomer, though some dimerise, as many of Al's do. The entropies and rates are those of two free molecules, so they don't give a chance of sticking to a surface. The reaction was listed by rule, so the same pair may react faster in another way, and its molecules may never have been made. A complex may be held by a cap, and needn't be the lowest. Formulas show which atoms were joined at the start, and no multiple bonds.", "method": {"program": "PySCF 2.15.1, in Gaussian basis sets with density fitting. Elements beyond Kr have scalar-relativistic core potentials, and lighter ones no relativity.", "search": "The learned potential OrbMol-v2 searched each molecule's shapes, conformers and spins. It sought the path from random guesses with the bonds half made, and by drawing the free molecules together, and followed each saddle down on both sides. Isomers of one complex are taken to interconvert freely.", "structures": "The lowest few forms of each molecule and the lowest path's saddles were relaxed in ωB97X-D3(BJ), in def2-TZVP with def2-SVP on C and H. So were that path's intermediates, and the reactants' complex and the deepest one where the potential binds them by over 34 kJ/mol, in one whole spin. That functional also gave the harmonic vibrations (by finite differences), the dipoles, the Mayer bond orders and the Hirshfeld charges, whose free atoms are spherical, spin-restricted Hartree–Fock ones. A structure that is marked as repeated is ωB97X-V's instead, as are its vibrations.", "energies": "Single points on those structures in def2-TZVPD, with no counterpoise correction. ωB97M-V is the main method, and each molecule has the spin that is lowest in it. Open shells are unrestricted, and so is a singlet saddle, pair's complex or molecule with a partly filled d shell, where ωB97X-D3(BJ) finds that lower. Those states were tested for stability only in that functional, from which the others start. The d⁰ molecules of Cr, Ru and Os were tested too, unless a doubt says otherwise, but are taken as open shells only where all four functionals prefer that by 8 kJ/mol or more, since exact exchange favours it. Other singlet molecules are restricted and untested. r²SCAN has no exact exchange, and usually puts barriers too low. Spin–orbit coupling is left out, but for the levels of free O, OH and halogen atoms, which are from separate first-order PBE0 runs in our DFT code.", "thermal_terms": "Ideal gases at 1 bar, of rigid rotors with unscaled harmonic vibrations, each in one conformer. The entropy of modes under about 100 cm⁻¹ is damped by Grimme's formula. All the methods share these terms.", "rates": "Transition-state theory from the free reactants over each saddle, with Eckart's tunnelling. That is in series with their meeting, as hard spheres 5 Å across, and with the products' parting, by detailed balance with such a meeting (or for a single product, with its falling apart at kT/h). They're forward rates, in the limit of high pressure, with any complex in a steady state. An error of 10 kJ/mol changes one eightfold at 300 °C. The shared entropies' error can be tenfold too, and isn't in the spread."}, "known_errors": ["Against measurements on small molecules, ωB97M-V missed three of our five marks. Its reaction enthalpies are off by 7 kJ/mol on average (8%) in 27 cases with no transition metal, which passed, and by 20 (24%) in 14 with one, which missed. Its 16 rates of abstraction are off threefold on average, which passed. Its 12 other rates are off twentyfold, and their changes between like cases by 106%, which missed. The worst are its only two of transition metals: Ti(NMe2)4 with NH3 is ten million times too slow, for no known reason, and Fe(CO)4 with H2, which changes spin, 20,000 times too fast. Its 20 activation energies are off by 7 kJ/mol (42%), which missed. In that order CCSD(T), which lacks that Ti case, is off by 6%, 16%, elevenfold, eightfold and 21%. Four more cases have no calculated rate. Nearly all the rates are of silanes and germanes, and none is of Mo, W, Ru, Rh or Ir, nor of an exchange between centres, a silylation, an addition to an oxo or a transfer of O.", "In 47 random cases with a rate, most of them small, a separate search from other random starts gave one over ten times higher in 1 (2%), by 300,000 times, and over ten times lower in 2.", "DFT refines only the potential's lowest saddle for a stage, unless that fails. ", "No site's model was checked against a measurement on a surface. So a small difference between two sites may be chance."], "molecules": {"MoOF4": {"spin": "singlet", "reacting_bonds": ["Mo–F 1.84 Å, order 0.90"], "charges_e": ["Mo +1.13"], "dipole_D": 0.24, "symmetry_number": 4}, "Si(O)(OSiH3)2": {"spin": "singlet", "dipole_D": 2.97, "symmetry_number": 2}, "MoO(OSiF(OSiH3)2)F3": {"spin": "singlet", "reacting_bonds": ["Mo–O 1.85 Å, order 0.95", "Si–F 1.58 Å, order 1.23"], "charges_e": ["Mo +1.07", "Si +0.63"], "dipole_D": 1.48, "symmetry_number": 1}}, "the_parted_bond_in_the_product": "Mo–F 4.41 Å, order 0.00", "reaction_enthalpy_at_298_K_kJ_mol": {"ωB97M-V": -342.1, "PW6B95-D3(BJ)": -348.9, "PBE0-D3(BJ)": -342.4, "r²SCAN-D4": -338.5, "range": "10.4 kJ/mol, 3% of their mean size", "signs": "agree"}, "of_which_zero_point_kJ_mol": 9.7, "reaction_entropy_at_298_K_J_mol_K": -191.2, "ωB97M-V_reaction_free_energy_at_1_bar_kJ_mol": {"100 °C": -270.7, "200 °C": -251.7, "300 °C": -233.0, "400 °C": -214.4}, "paths": [{"whole_spin": "singlet", "tries": 88, "path": "The lowest found. A lower one may exist.", "stages": [{"no_barrier": "On the potential the free reactants can fall together into the product with no barrier. ωB97X-D3(BJ) single points at 26 places on that approach, from +1 to -353 kJ/mol over those molecules in their lowest spins, show none over 4 kJ/mol, though one between two of them wouldn't show, and that functional and basis tend to bind more than ωB97M-V does."}]}], "rates": {"no_saddle": "The methods enter only by the reaction's free energy, so their agreement says nothing of the rate's error.", "°C": [100, 200, 300, 400], "log10_rate_constant_cm3_per_molecule_and_s": {"hard spheres": [-9.6, -9.6, -9.5, -9.5]}, "ωB97M-V_log10_chance_per_collision": [0.0, 0.0, 0.0, 0.0], "ωB97M-V_limited_at_300_°C_by": "the reactants' meeting, so this is only a ceiling, and the need to line up can make the real rate far lower"}, "doubts": ["Some of these results are doubtful; see the notes after them."], "notes_on_the_results": {"doubts": ["In the product the new group has bent back and binds the metal again (Mo–H 2.51 Å, order 0.13), which lowers its enthalpy and entropy. A surface may not allow that, unless it's by a neighbouring group of the site itself."]}, "run_times": ["search over shapes, conformers and spins, with the learned potential OrbMol-v2, 3 runs (6 to 18 atoms): 22 to 62 s each on 4 vCPUs (AMD EPYC, Intel Xeon).", "ωB97X-D3(BJ) relaxations and vibrations, and single points in four functionals, in PySCF, 2 runs (6 to 12 atoms): 175 to 532 s each on 8 vCPUs (AMD EPYC).", "ωB97X-D3(BJ) relaxations and vibrations, and single points in four functionals, in PySCF (18 atoms): 2,120 s on 32 vCPUs (AMD EPYC).", "search for a reaction's path, with the learned potential OrbMol-v2 (18 atoms): 690 s on 16 vCPUs (AMD EPYC).", "ωB97X-D3(BJ) single points along a path, in PySCF (18 atoms): 1,739 s on 32 vCPUs (AMD EPYC).", "ωB97X-D3(BJ) relaxation of a complex, its vibrations, and single points in four functionals, in PySCF (18 atoms): 1,744 s on 32 vCPUs (AMD EPYC).", "ωB97X-V relaxation of a complex, its vibrations, and single points in four functionals, in PySCF (18 atoms): 4,619 s on 32 vCPUs (AMD EPYC)."]}